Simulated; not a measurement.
{"reaction": "NbHCl4 + H2 → NbH2Cl3 + HCl", "what": "Hydrogenolysis in the gas: one H of H2 takes the place of Cl on Nb, and that leaves with the other.", "about": "One reaction of two uncharged molecules in the gas. The first is a precursor for atomic layer or chemical vapour deposition, a fragment of one or the product of its earlier exchanges, and the other a co-reactant, etchant, by-product or radical that it may meet. Such reactions run where doses overlap, and are only analogues of those on a surface. The reaction was listed by rule, so the same pair may react faster in another way, and its molecules may never have been made. Each is taken as a monomer, though some, such as BH3 and many of Al's, dimerise. Formulas show which atoms are joined, and no multiple bonds.", "method": {"program": "PySCF 2.15.1, in Gaussian basis sets with density fitting. Elements beyond Kr have scalar-relativistic core potentials, and lighter ones no relativity.", "search": "The learned potential OrbMol-v2 searched each molecule's shapes, conformers and spins. It sought the path from random guesses with the bonds half made, and by drawing the free molecules together, and followed each saddle down on both sides. Isomers of one complex are taken to interconvert freely.", "structures": "The lowest few forms of each molecule and the lowest path's saddles were relaxed in ωB97X-D3(BJ), in def2-TZVP with def2-SVP on C and H. So were that path's intermediates, and the reactants' complex and the deepest one where the potential binds them by over 34 kJ/mol, in one whole spin. That functional also gave the harmonic vibrations (by finite differences), the dipoles, the Mayer bond orders and the Hirshfeld charges, whose free atoms are spherical, spin-restricted Hartree–Fock ones.", "energies": "Single points on those structures in def2-TZVPD, with no counterpoise correction. ωB97M-V is the main method, and each molecule has the spin that is lowest in it. Open shells are unrestricted, and so is a singlet saddle, pair's complex or molecule with a partly filled d shell, where ωB97X-D3(BJ) finds that lower. Those states were tested for stability only in that functional, from which the others start. The d⁰ molecules of Cr, Ru and Os were tested too, unless a doubt says otherwise, but are taken as open shells only where all four functionals prefer that by 8 kJ/mol or more, since exact exchange favours it. Other singlet molecules are restricted and untested. r²SCAN has no exact exchange, and usually puts barriers too low. Spin–orbit coupling is left out, but for the levels of free O, OH and halogen atoms, which are from separate first-order PBE0 runs in our DFT code.", "CCSD(T)": "On restricted Hartree–Fock orbitals with a frozen core, in def2-TZVPP, plus MP2's change on going to def2-QZVPP. It isn't extrapolated to a complete basis. Transition metals' outer s and p shells, and the d shells of Ga to Br and In to I, are correlated in these valence bases with no counterpoise correction, which overbinds their saddles and complexes (by up to 26 kJ/mol, or 39%, in a few tests in MP2).", "thermal_terms": "Ideal gases at 1 bar, of rigid rotors with unscaled harmonic vibrations, each in one conformer. The entropy of modes under about 100 cm⁻¹ is damped by Grimme's formula. All the methods share these terms.", "rates": "Transition-state theory from the free reactants over each saddle, with Eckart's tunnelling. That is in series with their meeting, as hard spheres 5 Å across, and with the products' parting, by detailed balance with such a meeting (or for a single product, with its falling apart at kT/h). They're forward rates, in the limit of high pressure, with any complex in a steady state. An error of 10 kJ/mol changes one eightfold at 300 °C. The shared entropies' error can be tenfold too, and isn't in the spread."}, "known_errors": ["Against measurements on small molecules, ωB97M-V missed three of our five marks. Its reaction enthalpies are off by 7 kJ/mol on average (8%) in 27 cases with no transition metal, which passed, and by 20 (24%) in 14 with one, which missed. Its 16 rates of abstraction are off threefold on average, which passed. Its 12 other rates are off twentyfold, and their changes between like cases by 106%, which missed. The worst are its only two of transition metals: Ti(NMe2)4 with NH3 is ten million times too slow, for no known reason, and Fe(CO)4 with H2, which changes spin, 20,000 times too fast. Its 20 activation energies are off by 7 kJ/mol (42%), which missed. In that order CCSD(T), which lacks that Ti case, is off by 6%, 16%, elevenfold, eightfold and 21%. Four more cases have no calculated rate. Nearly all the rates are of silanes and germanes, and none is of Mo, W, Ru, Rh or Ir, nor of an exchange between centres, a silylation, an addition to an oxo or a transfer of O.", "In 47 random cases with a rate, most of them small, a separate search from other random starts gave one over ten times higher in 1 (2%), by 300,000 times, and over ten times lower in 2.", "DFT refines only the potential's lowest saddle for a stage, unless that fails. "], "molecules": {"NbHCl4": {"spin": "singlet", "reacting_bonds": ["Nb–Cl 2.25 Å, order 1.14"], "charges_e": ["Nb +0.70"], "dipole_D": 0.23, "symmetry_number": 2}, "H2": {"spin": "singlet", "reacting_bonds": ["H–H 0.76 Å, order 1.00"], "dipole_D": 0.0, "symmetry_number": 2}, "NbH2Cl3": {"spin": "singlet", "reacting_bonds": ["Nb–H 1.72 Å, order 0.94"], "charges_e": ["Nb +0.67"], "dipole_D": 1.11, "symmetry_number": 1}, "HCl": {"spin": "singlet", "reacting_bonds": ["H–Cl 1.28 Å, order 0.99"], "dipole_D": 1.26, "symmetry_number": 1}}, "reaction_enthalpy_at_298_K_kJ_mol": {"ωB97M-V": 110.4, "PW6B95-D3(BJ)": 124.9, "PBE0-D3(BJ)": 119.8, "r²SCAN-D4": 136.0, "CCSD(T)": 116.4, "range": "25.6 kJ/mol, 21% of their mean size", "signs": "agree"}, "of_which_zero_point_kJ_mol": 4.0, "reaction_entropy_at_298_K_J_mol_K": 40.1, "ωB97M-V_reaction_free_energy_at_1_bar_kJ_mol": {"100 °C": 95.6, "200 °C": 92.0, "300 °C": 88.6, "400 °C": 85.3}, "paths": [{"whole_spin": "singlet", "tries": 192, "path": "The lowest found. A lower one may exist.", "stages": [{"saddle_between": "the reactants' complex and the products' complex, by descents in DFT", "imaginary_mode_cm-1": "457i", "enthalpy_over_the_free_reactants_at_298_K_kJ_mol": {"ωB97M-V": 123.5, "PW6B95-D3(BJ)": 127.7, "PBE0-D3(BJ)": 116.3, "r²SCAN-D4": 122.8, "CCSD(T)": 124.4, "range": "11.4 kJ/mol, 9% of their mean size", "signs": "agree"}, "of_which_zero_point_kJ_mol": 7.6, "entropy_at_298_K_J_mol_K": -109.2, "parting": ["Nb–Cl 2.68 Å, order 0.50", "H–H 1.17 Å, order 0.20"], "forming": ["Nb–H 1.80 Å, order 0.71", "H–Cl 1.42 Å, order 0.62"], "other_bonds_between_the_two": ["Nb–H 2.15 Å, order 0.16"], "charge_on_the_first_reactants_atoms_e": -0.01, "structure_Å": "Nb 0.00 0.00 0.00; Cl 2.16 -0.43 -0.67; Cl -0.76 1.41 -1.55; Cl -0.15 1.05 2.01; Cl 0.19 -2.15 1.58; H -1.57 -0.71 0.00; H -0.01 -2.14 0.17; H -0.19 -1.58 -0.84"}]}], "rates": {"°C": [100, 200, 300, 400], "log10_rate_constant_cm3_per_molecule_and_s": {"ωB97M-V": [-29.4, -25.7, -23.2, -21.5], "PW6B95-D3(BJ)": [-30.0, -26.1, -23.6, -21.8], "PBE0-D3(BJ)": [-28.4, -24.9, -22.6, -21.0], "r²SCAN-D4": [-29.4, -25.6, -23.2, -21.5], "CCSD(T)": [-29.5, -25.8, -23.3, -21.6], "range": [1.6, 1.2, 1.0, 0.8]}, "ωB97M-V_log10_chance_per_collision": [-20.6, -16.9, -14.5, -12.8], "ωB97M-V_limited_at_300_°C_by": "a saddle", "ωB97M-V_tunnelling_factor_at_the_highest_saddle": [1.1, 1.1, 1.1, 1.0]}, "run_times": ["search over shapes, conformers and spins, with the learned potential OrbMol-v2, 4 runs (2 to 6 atoms): 10 to 20 s each on 4 vCPUs (AMD EPYC, Intel Xeon).", "ωB97X-D3(BJ) relaxations and vibrations, and single points in four functionals, in PySCF, 3 runs (6 atoms): 212 to 297 s each on 8 vCPUs (AMD EPYC).", "ωB97X-D3(BJ) relaxations and vibrations, and single points in four functionals, in PySCF, 2 runs (2 atoms): 8 s each on 4 vCPUs (AMD EPYC).", "search for a reaction's path, with the learned potential OrbMol-v2, 2 runs (8 atoms): 127 to 175 s each on 16 vCPUs (AMD EPYC, Intel Xeon).", "ωB97X-D3(BJ) saddle search and vibrations, and single points in four functionals, in PySCF (8 atoms): 818 s on 8 vCPUs (AMD EPYC).", "CCSD(T) in a triple-zeta basis, and MP2 in that and a quadruple-zeta one, in PySCF, 3 runs (6 to 8 atoms): 406 to 1,279 s each on 8 vCPUs (AMD EPYC, Intel Xeon).", "CCSD(T) in a triple-zeta basis, and MP2 in that and a quadruple-zeta one, in PySCF, 2 runs (2 atoms): 4 s each on 4 vCPUs (AMD EPYC).", "search for forms with the ligands in other places, with the learned potential OrbMol-v2 (6 atoms): 25 s on 4 vCPUs (AMD EPYC)."]}